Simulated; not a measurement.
{"property": "local vibrational modes of a defect", "host": "4H-SiC", "formula": "SiC", "defect": "Si on a site of C paired with an interstitial O", "symbol": "Si_C–O_i", "charge": "+2", "space_group_of_the_host": "P6_3mc", "series": ["Local modes of Si on a site of C paired with another defect, in 4H-SiC", "Local modes of Si_C–O_i in 4H-SiC, by charge", "Local modes of Si_C–O_i(+2) across hosts"], "method": "Every value is calculated by DFT, and not measured, in the plane-wave PAW program VASP 6.6.1, and is in the meta-GGA r²SCAN unless it's under another method's name. The cell has 96 sites, on the lattice of r²SCAN in our DFT code, with one mean-value k-point, a cutoff of 500 eV and the PAW files C_GW_new, O_GW_new and Si. Its charge has a uniform background, and its forces no correction for that. Each run began with a rough one in PBEsol, from neutral atoms, whose mismatch in charge can set off a BRMIX warning there. The form and spin that it starts from were the lowest at this charge in HSE06, in a search of many sites, shapes and spins in our DFT code, on an earlier build, in which this charge is stable for some Fermi levels. That leaves out states whose carrier spreads into the host's bands. Such a search misses a lower form in about 4% of cases. r²SCAN relaxed that start, and moved each light atom (O#1 and Si#2) by ±0.02 Å along three axes. The other force constants began as the perfect supercell's in r²SCAN, with guessed springs for new bonds. Those that a local mode needs were then calculated, by further moves along it, until at least 95% of it lay along calculated moves. That analysis is by our own code. To compare methods, the screened hybrid HSE06 and the GGAs PBEsol and RPBE were each set to relax the defect in that cell, and to move it there along the highest of those modes, up to three (only the highest of a degenerate set), allowing for a small change in their shape. All keep that one lattice. Each method's own would change its values. There is no dispersion term, spin–orbit coupling, temperature or zero-point expansion of the lattice.", "lab_check": "For modes of heavier atoms, r²SCAN passed a check against 45 measured lines in semiconductors, with none in an oxide. It found no mode for one. Its harmonic values of the rest were 2.0% off on average and 9% at worst, and its changes between defects in one host were 8% off, with the right sign in 269 of the 270 that were over 3%. HSE06 was about 2% off, and PBEsol and RPBE 3 to 4% too low. Over both H and heavier atoms, 45 isotope shifts were 4.6% off. Most of the measured lines were read in abstracts, reviews and tables, and no mode in a gap of the host's bands was among them.", "known_error": "In 95 defects in oxides, nitrides and other crystals with wide gaps, a cell of about twice this size changed local modes by 0.5% on average and 2.6% at most, but for one that relaxed otherwise. A 2×2×2 k-mesh changed those of about 120 defects by 0.2% on average and 3% at most. Harder PAW files at 950 eV changed 115 defects' modes by 0.5% on average and 7% at most. Moving every atom changed three defects' by at most 0.2%. A mode near a band's edge can count as local in one cell and not in another, and one can be missed if it's weakly localised, above all in a gap, or if it lies mostly on a displaced neighbour. Under 1,000 cm⁻¹ HSE06's values, which come from its forces, are now and then rough. ", "definitions": "A local mode here lies outside the perfect crystal's phonon bands (over 1% above their top, or in a gap and 2.5% clear of them), and has at least 30% of its kinetic energy on the light atoms and their neighbours. The defect's other atoms may have modes of their own, which are given apart, and only where they were calculated and lie over 2% above the bands. The point group is that of the atoms within about 3 Å of the defect, to 0.05 Å. Modes that it makes degenerate are given as one, at their mean, since the cell's shape and its k-points can split them, and can lower the point group too. Wavenumbers are harmonic unless they're called anharmonic, and are for each element's commonest isotope. Whether a mode shows in infrared absorption or Raman scattering isn't calculated. A light atom's force constants and own wavenumbers are with every other atom held, along its three principal axes, and aren't lines of a spectrum. Its quartiles are those of the wavenumbers among which its kinetic energy along that axis is shared once all atoms move. Inside the host's bands these are rough, since they rest mostly on the perfect crystal's force constants, and are no sharp lines. A small v is a vacancy.", "notes": ["PBEsol has no value for a mode that may mix strongly with others in that method, or that it found unstable.", "RPBE has no value for a mode that may mix strongly with others in that method, or that it found unstable."], "structure_in_r²SCAN": {"shape": "One O lies 0.92 Å from a 4-fold site of C, with 3 Si at 1.72 to 1.73 Å. One Si lies between the sites, with 1 O at 1.72 Å, 2 C at 2.04 to 2.32 Å and 3 Si at 2.10 to 2.35 Å. Those two atoms are 1.72 Å apart.", "point_group": "C1", "atoms_Å": {"O#1": "0.000 0.000 0.000", "Si#2": "1.598 -0.055 -0.643", "Si#3": "0.391 1.603 0.497", "Si#4": "-1.045 -1.329 0.355", "C#5": "2.083 1.914 -0.397", "Si#6": "2.530 -1.592 0.447", "Si#7": "0.791 -0.457 -2.637", "C#8": "3.864 -0.495 -0.415", "C#9": "-0.832 -1.340 -2.897", "C#10": "-0.986 2.335 -0.383"}, "largest_force_left_eV/Å": 0.004}, "electrons_in_r²SCAN": {"net_spin_μB": 0, "least_gap_within_one_spin_at_the_k_point_eV": 2.08, "energies_of_other_net_spins_above_it_unrelaxed_eV": {"2 μB": 1.89}}, "top_of_the_host's_phonon_bands_in_r²SCAN": "956 cm⁻¹, from the force constants of a perfect cell of 160 sites. Those lack the long-range field of the longest longitudinal optical waves, which may lie higher, or in a gap. Without that field a gap among the optical bands can also close, and a mode in it then isn't listed.", "local_modes": [{"r²SCAN_wavenumber_cm⁻¹": 721, "degeneracy": 1, "lies": "in the gap between the host's phonon bands, from 627 to 740 cm⁻¹", "motion": "It's mostly a motion of other atoms, with under a tenth of its kinetic energy on O#1 and Si#2.", "shares_of_its_kinetic_energy": {"C#8": 0.38, "Si#6": 0.11, "C#9": 0.09, "Si#2": 0.07}, "moves_for_a_longest_of_1": {"O#1": "-0.07 0.03 0.04", "Si#2": "-0.15 0.17 -0.17", "Si#3": "0.04 -0.05 -0.05", "C#5": "-0.10 0.01 0.11", "Si#6": "-0.05 -0.27 0.20", "Si#7": "0.02 -0.03 0.05", "C#8": "0.70 0.45 -0.56", "C#9": "0.15 0.16 0.45", "C#10": "0.09 0.00 -0.05"}, "changes_of_bonds_with_those_moves": {"Si#2–C#5": -0.11, "Si#2–Si#6": 0.56, "Si#2–Si#7": -0.22, "Si#2–C#8": 0.74, "Si#2–Si#3": -0.2}, "isotopes_in_r²SCAN": [{"change": "³⁰Si in place of ²⁸Si at Si#2", "wavenumber_cm⁻¹": 719, "shift_cm⁻¹": -1.4}, {"change": "¹³C in place of ¹²C at C#8", "wavenumber_cm⁻¹": 714, "shift_cm⁻¹": -6.9}], "by_method_cm⁻¹": {"r²SCAN": 721, "HSE06": 730, "PBEsol": 701, "RPBE": 705}, "methods'_range_as_%_of_their_mean": 4.0}, {"r²SCAN_wavenumber_cm⁻¹": 708, "degeneracy": 1, "lies": "in the gap between the host's phonon bands, from 627 to 740 cm⁻¹", "motion": "It's mostly a motion of other atoms, with under a tenth of its kinetic energy on O#1 and Si#2.", "shares_of_its_kinetic_energy": {"C#5": 0.44, "C#8": 0.05, "Si#3": 0.05, "Si#2": 0.05, "O#1": 0.03, "Si#6": 0.03}, "moves_for_a_longest_of_1": {"O#1": "-0.18 -0.12 0.06", "Si#2": "-0.03 0.14 -0.17", "Si#3": "0.18 0.04 -0.13", "C#5": "-0.64 -0.08 0.76", "Si#6": "0.14 -0.05 0.06", "Si#7": "0.01 -0.01 0.06", "C#8": "-0.28 -0.09 0.20", "C#9": "0.07 0.02 0.04", "C#10": "-0.02 -0.06 0.02"}, "changes_of_bonds_with_those_moves": {"O#1–Si#3": 0.17, "O#1–Si#2": 0.21, "O#1–Si#4": -0.22, "Si#2–C#5": -0.25, "Si#2–Si#6": 0.33, "Si#2–Si#7": -0.2, "Si#2–C#8": -0.16, "Si#2–Si#3": -0.16}, "isotopes_in_r²SCAN": [{"change": "¹⁸O in place of ¹⁶O at O#1", "wavenumber_cm⁻¹": 706, "shift_cm⁻¹": -1.8}, {"change": "³⁰Si in place of ²⁸Si at Si#2", "wavenumber_cm⁻¹": 707, "shift_cm⁻¹": -0.7}, {"change": "¹³C in place of ¹²C at C#5", "no_value": "It then mixes with other modes, or no longer counts as local."}], "by_method_cm⁻¹": {"r²SCAN": 708, "HSE06": 713, "PBEsol": 693, "RPBE": 696}, "methods'_range_as_%_of_their_mean": 2.9}, {"r²SCAN_wavenumber_cm⁻¹": 704, "degeneracy": 1, "lies": "in the gap between the host's phonon bands, from 627 to 740 cm⁻¹", "shares_of_its_kinetic_energy": {"C#8": 0.2, "C#5": 0.18, "Si#2": 0.15, "Si#6": 0.08, "C#10": 0.06, "O#1": 0.03, "C#9": 0.03}, "moves_for_a_longest_of_1": {"O#1": "0.17 -0.28 -0.10", "Si#2": "-0.34 0.36 -0.29", "Si#3": "-0.18 0.05 0.03", "Si#4": "0.05 0.08 0.00", "C#5": "0.95 -0.13 -0.03", "Si#6": "0.28 -0.24 0.17", "Si#7": "0.01 -0.04 0.12", "C#8": "-0.24 -0.52 0.82", "C#9": "0.18 0.08 0.31", "C#10": "0.36 -0.06 -0.42"}, "changes_of_bonds_with_those_moves": {"O#1–Si#3": 0.26, "O#1–Si#2": -0.43, "O#1–Si#4": -0.18, "Si#2–C#5": -0.14, "Si#2–Si#6": 0.96, "Si#2–Si#7": -0.43, "Si#2–C#8": 0.37, "Si#2–Si#3": -0.15}, "isotopes_in_r²SCAN": [{"change": "¹⁸O in place of ¹⁶O at O#1", "wavenumber_cm⁻¹": 703, "shift_cm⁻¹": -0.9}, {"change": "³⁰Si in place of ²⁸Si at Si#2", "wavenumber_cm⁻¹": 700, "shift_cm⁻¹": -4.4}], "by_method_cm⁻¹": {"r²SCAN": 704, "HSE06": 709}, "methods'_range_as_%_of_their_mean": 0.6}, {"r²SCAN_wavenumber_cm⁻¹": 686, "degeneracy": 1, "lies": "in the gap between the host's phonon bands, from 627 to 740 cm⁻¹", "motion": "It's mostly a motion of other atoms, with under a tenth of its kinetic energy on O#1 and Si#2.", "shares_of_its_kinetic_energy": {"C#5": 0.54, "C#10": 0.05, "C#8": 0.04, "Si#2": 0.04, "Si#6": 0.03}, "moves_for_a_longest_of_1": {"O#1": "-0.05 -0.08 0.01", "Si#2": "-0.07 0.08 -0.13", "Si#3": "0.06 0.00 0.07", "Si#4": "0.04 0.04 0.01", "C#5": "-0.60 0.26 -0.76", "Si#6": "0.10 -0.10 0.05", "Si#7": "0.01 -0.03 0.07", "C#8": "-0.16 -0.04 0.23", "C#9": "0.06 0.04 0.12", "C#10": "-0.18 -0.09 0.25"}, "changes_of_bonds_with_those_moves": {"O#1–Si#3": 0.11, "O#1–Si#4": -0.15, "Si#2–Si#6": 0.3, "Si#2–Si#7": -0.19}, "isotopes_in_r²SCAN": [{"change": "³⁰Si in place of ²⁸Si at Si#2", "wavenumber_cm⁻¹": 685, "shift_cm⁻¹": -1.3}, {"change": "¹³C in place of ¹²C at C#5", "wavenumber_cm⁻¹": 670, "shift_cm⁻¹": -16.5}]}, {"r²SCAN_wavenumber_cm⁻¹": 649, "degeneracy": 1, "lies": "in the gap between the host's phonon bands, from 627 to 740 cm⁻¹", "motion": "It's shared by O#1 and Si#2.", "shares_of_its_kinetic_energy": {"O#1": 0.37, "Si#2": 0.19, "Si#7": 0.08, "Si#6": 0.03, "C#8": 0.03, "C#5": 0.02, "C#9": 0.02}, "moves_for_a_longest_of_1": {"O#1": "-0.44 0.81 0.39", "Si#2": "0.20 -0.15 -0.49", "Si#3": "-0.08 -0.15 -0.03", "Si#4": "-0.10 -0.11 0.05", "C#5": "0.26 0.08 -0.09", "Si#6": "0.19 0.07 0.00", "Si#7": "0.18 0.09 0.29", "C#8": "-0.29 -0.06 0.04", "C#9": "0.18 0.07 0.21", "C#10": "-0.06 0.24 -0.08"}, "changes_of_bonds_with_those_moves": {"O#1–Si#3": -0.94, "O#1–Si#2": 0.94, "O#1–Si#4": 0.44, "Si#2–C#5": 0.29, "Si#2–Si#7": -0.74, "Si#2–C#8": -0.44, "Si#2–Si#3": 0.36}, "direction_of_O#1's_move": "67° from the c axis", "isotopes_in_r²SCAN": [{"change": "¹⁸O in place of ¹⁶O at O#1", "no_value": "It then mixes with other modes, or no longer counts as local."}, {"change": "³⁰Si in place of ²⁸Si at Si#2", "wavenumber_cm⁻¹": 645, "shift_cm⁻¹": -3.8}, {"change": "³⁰Si in place of ²⁸Si at Si#7", "wavenumber_cm⁻¹": 647, "shift_cm⁻¹": -1.5}]}], "light_atoms_in_r²SCAN": [{"atom": "O#1", "neighbours_Å": {"Si#3": 1.723, "Si#2": 1.724, "Si#4": 1.728}, "principal_axes": [{"axis": "0.77 0.61 -0.19", "force_constant_eV/Å²": 32.8, "own_wavenumber_cm⁻¹": 747, "quartiles_cm⁻¹": [710, 770, 850]}, {"axis": "-0.51 0.77 0.39", "force_constant_eV/Å²": 21.7, "own_wavenumber_cm⁻¹": 608, "quartiles_cm⁻¹": [580, 650, 650]}, {"axis": "0.38 -0.20 0.90", "force_constant_eV/Å²": 6.28, "own_wavenumber_cm⁻¹": 327, "quartiles_cm⁻¹": [210, 310, 360]}]}, {"atom": "Si#2", "neighbours_Å": {"O#1": 1.724, "C#5": 2.043, "Si#6": 2.102, "Si#7": 2.188, "C#8": 2.32, "Si#3": 2.346}, "principal_axes": [{"axis": "0.55 -0.62 0.56", "force_constant_eV/Å²": 33.2, "own_wavenumber_cm⁻¹": 568, "quartiles_cm⁻¹": [220, 690, 720]}, {"axis": "-0.38 0.42 0.83", "force_constant_eV/Å²": 26.0, "own_wavenumber_cm⁻¹": 503, "quartiles_cm⁻¹": [240, 470, 650]}, {"axis": "0.75 0.67 0.00", "force_constant_eV/Å²": 11.5, "own_wavenumber_cm⁻¹": 335, "quartiles_cm⁻¹": [140, 220, 340]}]}], "bonds_by_method_Å": {"mean from O#1 to Si#3, Si#2 and Si#4": {"r²SCAN": 1.725, "HSE06": 1.724, "PBEsol": 1.746, "RPBE": 1.749}, "Si#2–O#1": {"r²SCAN": 1.724, "HSE06": 1.721, "PBEsol": 1.769, "RPBE": 1.773}}, "host_crystal": {"primitive_cell_Å": ["3.0779 0.0000 0.0000", "-1.5390 2.6655 0.0000", "0.0000 0.0000 10.0772"], "supercell_matrices": {"96 sites": [[4, 2, 0], [-2, 2, 0], [1, 2, 1]]}}, "run_times": ["r²SCAN relaxation, force constants and local modes, in VASP, in the small cell (97 atoms): 6,943 s on 16 vCPUs (AMD EPYC).", "HSE06 relaxation and displacements, in VASP, in the small cell (97 atoms): 946 s on 32 vCPUs (Intel Xeon).", "PBEsol relaxation and displacements, in VASP, in the small cell (97 atoms): 600 s on 16 vCPUs (AMD EPYC).", "RPBE relaxation and displacements, in VASP, in the small cell (97 atoms): 380 s on 16 vCPUs (AMD EPYC).", "r²SCAN single point at another spin, in VASP, in the small cell (97 atoms): 151 s on 16 vCPUs (AMD EPYC)."]}